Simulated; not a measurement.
{"material": "P2/c InTaO₄(010) on Pca2₁ HfO₂(100)", "family": "junctions of semiconductors and insulators", "design": {"substrate": "HfO2 Pca2_1", "film": "InTaO4", "fit": 1}, "method": "One abrupt interface between two stoichiometric slabs in vacuum, at 0 K, with the film strained to the substrate. Indices are on the axes of each space group's standard setting. Each crystal was relaxed beforehand in r²SCAN+rVV10 in VASP. The learned potential PET-MAD ranked its faces and endings, and with D3 chose the arrangement, and but for magnetic metals and some other magnets set the film's thinning and inner displacements and each slab's far face, which DFT holds as they are. r²SCAN+rVV10 in our DFT code (PAW, 480 eV, dipole correction) relaxed up to 6 Å on each side of the interface, and the same atoms of each slab alone, for up to three pairs of endings. The values are those of the pair with the highest work of separation less the cost of its two cuts, which is the potential's less what the bare slabs gain in DFT. Band edges are those of the unstrained bulk crystals in HSE06, plus any spin–orbit shift from r²SCAN in VASP, lined up by the atoms' potentials in each slab's middle, and followed to the interface along any field there.", "check_against_measurements": {"summary": "The valence offsets were compared with published measurements on 103 pairs, whatever face was measured, and the conduction offsets on 40, many of them derived from measured gaps. They were 0.91 and 0.93 eV off (root mean square). Half of the valence offsets were within 0.38 eV, but 19 missed by over 1 eV, and the worst by 3.9 eV. Sorted afterwards, those with a face that is said to be made neutral by a partly filled plane, or with a warning of a field, did no better than predicting no change, and those with a gap of over 6 eV were about 1.2 eV off. The work and the dipole are unchecked. About a fifth of the library was added after this comparison: most of its magnets, ordered alloys and semimetals, every crystal of over 24 atoms, and those with Pr, Nd or a noble gas.", "properties": {"valence offset": {"bar": "missed, with a mean error in a change of 0.92 eV, against a bar of 0.35 and 1.76 for predicting no change", "least_change_taken_as_resolved": "0.95 eV"}, "conduction offset": {"bar": "missed, with a mean error in a change of 0.70 eV, against a bar of 0.35 and 1.42 for predicting no change", "least_change_taken_as_resolved": "0.95 eV"}}}, "warnings": ["Nothing tests how far the two crystals would react in time, or whether this interface could be grown. Other faces, endings or oxygen contents can give very different values."], "caution": "Some of these results are doubtful; see the notes after them.", "substrate": {"formula": "HfO2", "space_group": "Pca2_1", "lattice_lengths_A": [5.223, 5.015, 5.037], "face": "(100)", "cells_in_the_ending": 1, "outer_planes_before_relaxing": "O, O at 0.5 Å, Hf at 1.1 Å, Hf at 1.4 Å (the cut goes through a plane of O₂, and leaves it partly filled, with O)", "on_the_relaxed_bare_face": "each element's outermost atom lies at a depth of 0.0 Å for O and 0.9 Å for Hf", "hse06_gap_eV": 6.04, "r2scan_rvv10_gap_without_spin_orbit_coupling_eV": 4.95, "spin_orbit_coupling_included": true, "bare_ionisation_energy_eV": 8.79, "bare_electron_affinity_eV": 2.75}, "film": {"formula": "InTaO4", "space_group": "P2/c", "lattice_lengths_A": [4.837, 5.782, 5.162], "face": "(010)", "cells_in_the_ending": 1, "outer_planes_before_relaxing": "O₂, In at 0.3 Å, Ta at 1.2 Å, O₂ at 1.6 Å", "on_the_relaxed_bare_face": "each element's outermost atom lies at a depth of 0.0 Å for O, 0.5 Å for In and 1.1 Å for Ta", "note": "The lattice lengths are the unstrained crystal's, and the bare levels the strained film's.", "hse06_gap_eV": 5.36, "r2scan_rvv10_gap_without_spin_orbit_coupling_eV": 4.31, "spin_orbit_coupling_included": true, "bare_ionisation_energy_eV": 8.11, "bare_electron_affinity_eV": 2.75}, "fit": "1 cell of InTaO₄(010) on 1 of HfO₂(100), with [100] along [010], in 25.3 Å² and 90 atoms; the film is strained by +3.9% and −2.6% in the plane and −0.9% along its normal", "values": {"valence_offset_eV": -0.13, "conduction_offset_eV": -0.81, "work_of_separation_J_per_m2": 2.67, "shortest_distance_across_A": 2.14, "interface_dipole_eV": -0.81, "alignment": "between types I and II, as the two valence edges are nearly level"}, "standard_errors": {}, "definitions": {"valence_offset_eV": "The film's valence edge less the substrate's.", "conduction_offset_eV": "The film's conduction edge less the substrate's.", "work_of_separation_J_per_m2": "The energy to part the interface into two relaxed slabs, with the film still strained.", "shortest_distance_across_A": "The shortest distance between an atom of the substrate and one of the film.", "interface_dipole_eV": "How far joining raises the film's levels against the substrate's, from where a common vacuum level puts them."}, "search": ["the learned potential PET-MAD, with D3's dispersion, relaxed 32 placings, and has a work of separation of 2.58 J/m² for this one", "HfO₂ ends, before relaxing and in one cell of its face, in O, O at 0.5 Å, Hf at 1.1 Å, Hf at 1.4 Å (the cut goes through a plane of O₂, and leaves it partly filled, with O)", "InTaO₄ ends, before relaxing and in one cell of its face, in O₂, In at 0.3 Å, Ta at 1.2 Å, O₂ at 1.6 Å"], "other_endings": [], "bonding": "shortest distance across 2.14 Å (In–O, the film's atom first); contacts within 1.17 times their covalent radii and 0.7 Å of both atoms' shortest: In–O 7.9 per nm² at 2.14–2.18 Å, O–Hf 7.9 per nm² at 2.27–2.30 Å", "structure": {"cell_A": [[5.015, 0.0, 0.0], [0.0, 5.037, 0.0], [0.0, 0.0, 53.76]], "symbols": "O O Hf Hf O O O O Hf Hf O O O O Hf Hf O O O O Hf Hf O O O O Hf Hf O O O O Hf Hf O O O O Hf Hf O O O O In Ta O O O O Ta In O O O O In Ta O O O O Ta In O O O O In Ta O O O O Ta In O O O O In Ta O O O O Ta In O O", "substrate_atoms": 42, "positions_from_the_learned_potential_A": [[0.01, 3.82, 6.69], [2.46, 1.13, 6.88], [1.2, 2.53, 7.62], [3.79, 4.99, 7.81], [2.72, 3.43, 8.49], [0.08, 1.29, 8.74], [0.11, 3.79, 9.28], [2.74, 0.84, 9.62], [3.82, 2.52, 10.21], [1.18, 5.01, 10.54], [2.18, 3.27, 11.11], [4.83, 1.26, 11.53], [4.82, 3.77, 11.84], [2.15, 0.69, 12.33], [1.17, 2.52, 12.84], [3.85, 0.0, 13.19], [2.87, 3.21, 13.7], [0.2, 1.26, 14.24], [0.2, 3.78, 14.4], [2.87, 0.69, 14.94], [3.85, 2.52, 15.46], [1.17, 0.0, 15.8], [2.15, 3.21, 16.31], [4.81, 1.26, 16.85], [4.81, 3.78, 17.01], [2.15, 0.69, 17.55], [1.17, 2.52, 18.07], [3.85, 0.0, 18.41], [2.87, 3.21, 18.93], [0.19, 1.26, 19.43], [0.19, 3.78, 19.69], [2.84, 0.73, 20.15], [3.85, 2.5, 20.7], [1.18, 5.03, 21.04], [2.21, 3.27, 21.58], [4.89, 1.27, 21.99], [4.88, 3.82, 22.45], [2.23, 0.77, 22.8], [1.23, 2.48, 23.32], [3.83, 0.01, 23.76], [2.71, 3.38, 24.32], [4.94, 1.55, 24.52], [0.04, 1.52, 47.07], [2.44, 3.44, 47.07], [3.75, 4.99, 46.53], [1.24, 2.48, 45.99], [0.17, 4.02, 45.44], [2.32, 0.93, 45.44], [2.31, 3.42, 44.31], [0.19, 1.54, 44.31], [1.25, 5.0, 43.82], [3.76, 2.48, 43.09], [2.55, 0.73, 42.69], [4.97, 4.23, 42.68], [4.97, 1.71, 41.37], [2.55, 3.24, 41.36], [3.75, 5.0, 40.99], [1.25, 2.48, 40.21], [0.19, 4.07, 39.74], [2.31, 0.88, 39.74], [2.31, 3.4, 38.6], [0.19, 1.56, 38.6], [1.25, 5.0, 38.13], [3.75, 2.48, 37.35], [2.55, 0.72, 36.98], [4.96, 4.23, 36.98], [4.97, 1.71, 35.64], [2.55, 3.24, 35.63], [3.75, 5.0, 35.26], [1.25, 2.48, 34.48], [0.19, 4.07, 34.01], [2.31, 0.88, 34.01], [2.31, 3.4, 32.87], [0.19, 1.56, 32.87], [1.25, 5.0, 32.4], [3.75, 2.48, 31.62], [2.55, 0.72, 31.25], [4.96, 4.23, 31.25], [4.96, 1.71, 29.94], [2.55, 3.25, 29.93], [3.76, 4.99, 29.53], [1.24, 2.47, 28.79], [0.16, 4.04, 28.26], [2.32, 0.9, 28.3], [2.3, 3.43, 27.19], [0.19, 1.51, 27.22], [1.25, 5.01, 26.66], [3.76, 2.51, 26.03], [2.59, 0.73, 25.55], [0.07, 4.15, 25.42]], "relaxed_positions_A": [[0.01, 3.82, 6.69], [2.46, 1.13, 6.88], [1.2, 2.53, 7.62], [3.79, 4.99, 7.81], [2.72, 3.43, 8.49], [0.08, 1.29, 8.74], [0.11, 3.79, 9.28], [2.74, 0.84, 9.62], [3.82, 2.52, 10.21], [1.18, 5.01, 10.54], [2.18, 3.27, 11.11], [4.83, 1.26, 11.53], [4.82, 3.77, 11.84], [2.15, 0.69, 12.33], [1.17, 2.52, 12.84], [3.85, 0.0, 13.19], [2.87, 3.21, 13.7], [0.2, 1.26, 14.24], [0.2, 3.78, 14.4], [2.87, 0.69, 14.94], [3.85, 2.52, 15.46], [1.17, 0.0, 15.8], [2.15, 3.21, 16.31], [4.81, 1.26, 16.85], [4.81, 3.78, 17.01], [2.15, 0.69, 17.55], [1.17, 2.52, 18.07], [3.85, 0.0, 18.41], [2.87, 3.21, 18.93], [0.2, 1.25, 19.43], [0.19, 3.78, 19.69], [2.85, 0.72, 20.16], [3.85, 2.5, 20.7], [1.18, 5.04, 21.03], [2.2, 3.26, 21.57], [4.87, 1.27, 21.99], [4.87, 3.82, 22.44], [2.22, 0.77, 22.79], [1.23, 2.48, 23.32], [3.83, 0.02, 23.75], [2.72, 3.37, 24.3], [4.95, 1.54, 24.53], [0.04, 1.53, 47.07], [2.44, 3.45, 47.08], [3.75, 5.0, 46.53], [1.24, 2.48, 45.99], [0.17, 4.03, 45.44], [2.32, 0.94, 45.45], [2.31, 3.43, 44.32], [0.19, 1.55, 44.32], [1.25, 5.01, 43.82], [3.76, 2.49, 43.1], [2.55, 0.74, 42.69], [4.97, 4.24, 42.69], [4.97, 1.72, 41.37], [2.55, 3.25, 41.37], [3.75, 5.01, 40.99], [1.25, 2.49, 40.21], [0.18, 4.08, 39.75], [2.31, 0.89, 39.75], [2.31, 3.41, 38.6], [0.19, 1.57, 38.6], [1.25, 5.01, 38.14], [3.75, 2.49, 37.36], [2.55, 0.73, 36.98], [4.96, 4.24, 36.98], [4.97, 1.72, 35.64], [2.55, 3.25, 35.64], [3.75, 5.01, 35.26], [1.25, 2.49, 34.48], [0.18, 4.08, 34.02], [2.31, 0.89, 34.02], [2.31, 3.41, 32.87], [0.19, 1.57, 32.87], [1.25, 5.01, 32.41], [3.75, 2.49, 31.63], [2.55, 0.73, 31.25], [4.96, 4.24, 31.25], [4.96, 1.72, 29.94], [2.54, 3.26, 29.93], [3.76, 5.0, 29.53], [1.25, 2.48, 28.79], [0.15, 4.04, 28.25], [2.31, 0.9, 28.3], [2.29, 3.44, 27.19], [0.18, 1.51, 27.23], [1.25, 5.02, 26.64], [3.76, 2.51, 26.02], [2.59, 0.73, 25.55], [0.08, 4.14, 25.4]], "largest_force_eV_per_A": 0.065}, "notes_on_the_results": {"warnings": ["HfO₂'s bare levels, and so the dipole, are those of its partly filled plane, and may be far from a real surface's. So may the line-up, where the crystals hardly bond."]}, "run_times": ["structure search with the learned potential PET-MAD and D3 (90 atoms): 207 s on 16 vCPUs (AMD EPYC).", "r²SCAN+rVV10 potentials and edges of a bulk crystal in our DFT code, 2 runs (12 atoms): 5 to 10 s each on 16 vCPUs (AMD EPYC, Intel Xeon).", "HSE06 band edges of a bulk crystal in our DFT code, 2 runs (12 atoms): 8 to 11 s each on 16 vCPUs (AMD EPYC).", "r²SCAN+rVV10 relaxation of a slab in our DFT code, 3 runs (42 to 90 atoms): 47 to 151 s each on 16 vCPUs (AMD EPYC).", "r²SCAN+rVV10 single point of a slab in our DFT code, 3 runs (42 to 90 atoms): 21 to 64 s each on 16 vCPUs (AMD EPYC)."]}